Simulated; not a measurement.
{"series": "P in conducting borides, oxides and phosphides, between the sites", "what_changes": "the host", "about": "These values are gathered from the members' own records, and the series may have further members that aren't given here. A pair of members is compared in the methods that have both. The methods disagree on it if two put it in opposite orders, each by more than any stated margin, and it's otherwise too close to tell if one is within that margin. Signs are counted likewise. A percentage is null where the mean size is within the margin. Agreement between methods doesn't show that they're right.", "quantities": [{"quantity": "the static solution energy from the guest's element, in eV", "methods_and_checks": ["The guest's element is taken as P₂ gas, which is not its standard state. Calculated in VASP, in an ideal crystal, at r²SCAN's structures, which began from learned potentials' searches. The other methods are single points. We found no sound measurement for this sort of guest and host, so these values are unchecked."], "members": [{"member": "RuO₂", "note": "In the lowest interstitial at least one of the host's atoms has left its own site, which may take a high barrier. The values assume that such an atom stays near, though it may go off altogether and leave the guest with a vacancy. By the quicker settings, the guest in the undisturbed crystal lies about 0.7 eV higher, and would have a higher solution energy, a stronger binding to vacancies and perhaps a lower barrier, by up to that much. Its own record lists a doubt.", "r²SCAN": -1.1, "r²SCAN+rVV10": -1.2, "PBEsol": -0.76, "RPBE": -0.48}, {"member": "IrO₂", "r²SCAN+rVV10": 0.63, "PBEsol": 1.26, "RPBE": 1.33}]}, {"quantity": "the static migration barrier in the easiest direction, in eV", "methods_and_checks": ["Calculated in VASP, in an ideal crystal, at r²SCAN's structures, which began from learned potentials' searches. The other methods are single points. We found no sound measurement for this sort of guest and host, so these values are unchecked."], "members": [{"member": "RuO₂", "note": "In the lowest interstitial at least one of the host's atoms has left its own site, which may take a high barrier. The values assume that such an atom stays near, though it may go off altogether and leave the guest with a vacancy. By the quicker settings, the guest in the undisturbed crystal lies about 0.7 eV higher, and would have a higher solution energy, a stronger binding to vacancies and perhaps a lower barrier, by up to that much. With vacancies in equilibrium, r²SCAN has at most about 10^-13 of the guests as interstitials at 400 °C. Its own record lists a doubt.", "r²SCAN": 1.73, "r²SCAN+rVV10": 1.76, "PBEsol": 1.81, "RPBE": 1.71}, {"member": "IrO₂", "note": "With vacancies in equilibrium, r²SCAN has at most about 10^-27 of the guests as interstitials at 400 °C. Its own record lists a doubt.", "r²SCAN": 2.45, "r²SCAN+rVV10": 2.31, "PBEsol": 1.53, "RPBE": 2.06}], "agreement": {"margin": 0.03, "all methods": {"on_each_member's_sign": {"agree": 2, "disagree": 0}, "on_each_pair's_order": {"agree": 0, "disagree": 1}}, "r²SCAN+rVV10 against r²SCAN": {"on_each_member's_sign": {"agree": 2, "disagree": 0}, "on_each_pair's_order": {"agree": 1, "disagree": 0}, "mean_difference": -0.055, "mean_absolute_difference_as_percent_of_the_mean_size": 4.1, "mean_absolute_difference_in_changes_between_members_as_percent_of_their_mean_size": 23.6}, "PBEsol against r²SCAN": {"on_each_member's_sign": {"agree": 2, "disagree": 0}, "on_each_pair's_order": {"agree": 0, "disagree": 1}, "mean_difference": -0.42, "mean_absolute_difference_as_percent_of_the_mean_size": 23.9, "mean_absolute_difference_in_changes_between_members_as_percent_of_their_mean_size": 138.9}, "RPBE against r²SCAN": {"on_each_member's_sign": {"agree": 2, "disagree": 0}, "on_each_pair's_order": {"agree": 1, "disagree": 0}, "mean_difference": -0.205, "mean_absolute_difference_as_percent_of_the_mean_size": 9.8, "mean_absolute_difference_in_changes_between_members_as_percent_of_their_mean_size": 51.4}}}, {"quantity": "log₁₀ of a lone interstitial's diffusivity in m²/s, in the fastest direction at 400 °C, by transition-state theory with the guest's own vibrations", "methods_and_checks": ["Calculated in VASP, in an ideal crystal, at r²SCAN's structures, which began from learned potentials' searches. The other methods are single points. We found no sound measurement for this sort of guest and host, so these values are unchecked."], "members": [{"member": "RuO₂", "note": "In the lowest interstitial at least one of the host's atoms has left its own site, which may take a high barrier. The values assume that such an atom stays near, though it may go off altogether and leave the guest with a vacancy. By the quicker settings, the guest in the undisturbed crystal lies about 0.7 eV higher, and would have a higher solution energy, a stronger binding to vacancies and perhaps a lower barrier, by up to that much. With vacancies in equilibrium, r²SCAN has at most about 10^-13 of the guests as interstitials at 400 °C. Its own record lists a doubt.", "r²SCAN": -19.6, "r²SCAN+rVV10": -19.7, "PBEsol": -20.4, "RPBE": -19.5}, {"member": "IrO₂", "note": "With vacancies in equilibrium, r²SCAN has at most about 10^-27 of the guests as interstitials at 400 °C. Its own record lists a doubt.", "r²SCAN": -24.5, "r²SCAN+rVV10": -23.5, "PBEsol": -17.5, "RPBE": -21.6}], "agreement": {"margin": 0.3, "all methods": {"on_each_member's_sign": {"agree": 2, "disagree": 0}, "on_each_pair's_order": {"agree": 0, "disagree": 1}}, "r²SCAN+rVV10 against r²SCAN": {"on_each_member's_sign": {"agree": 2, "disagree": 0}, "on_each_pair's_order": {"agree": 1, "disagree": 0}, "mean_difference": 0.45, "mean_absolute_difference_as_percent_of_the_mean_size": 2.5, "mean_absolute_difference_in_changes_between_members_as_percent_of_their_mean_size": 22.4}, "PBEsol against r²SCAN": {"on_each_member's_sign": {"agree": 2, "disagree": 0}, "on_each_pair's_order": {"agree": 0, "disagree": 1}, "mean_difference": 3.1, "mean_absolute_difference_as_percent_of_the_mean_size": 17.7, "mean_absolute_difference_in_changes_between_members_as_percent_of_their_mean_size": 159.2}, "RPBE against r²SCAN": {"on_each_member's_sign": {"agree": 2, "disagree": 0}, "on_each_pair's_order": {"agree": 1, "disagree": 0}, "mean_difference": 1.5, "mean_absolute_difference_as_percent_of_the_mean_size": 6.8, "mean_absolute_difference_in_changes_between_members_as_percent_of_their_mean_size": 57.1}}}]}